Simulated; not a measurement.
{"property": "local vibrational modes of a defect", "host": "SiGe, ordered as zinc blende (the real alloy is random)", "formula": "SiGe", "defect": "an interstitial B", "symbol": "B_i", "charge": "-1", "space_group_of_the_host": "F-43m", "series": ["Local modes of an interstitial atom in SiGe, ordered as zinc blende (the real alloy is random)", "Local modes of B_i in SiGe, ordered as zinc blende (the real alloy is random), by charge", "Local modes of B_i(-1) across hosts"], "method": "Every value is calculated by DFT, and not measured, in the plane-wave PAW program VASP 6.6.1, and is in the meta-GGA r²SCAN unless it's under another method's name. The cell has 64 sites, on the lattice of r²SCAN in our DFT code, with a shifted 2×2×2 k-mesh, a cutoff of 500 eV and the PAW files B_GW, Ge_d and Si. Its charge has a uniform background, and its forces no correction for that. Each run began with a rough one in PBEsol, from neutral atoms, whose mismatch in charge can set off a BRMIX warning there. The form and spin that it starts from were the lowest at this charge in HSE06, in a search of many sites, shapes and spins in our DFT code, in which this charge is stable for some Fermi levels. That leaves out states whose carrier spreads into the host's bands. Such a search misses a lower form in about 4% of cases. r²SCAN relaxed that start, and moved the light atom (B#1) by ±0.02 Å along three axes. The other force constants began as the perfect supercell's in r²SCAN, with guessed springs for new bonds. Those that a local mode needs were then calculated, by further moves along it, until at least 95% of it lay along calculated moves. That analysis is by our own code. To compare methods, the GGAs PBEsol and RPBE were each set to relax the defect in that cell, and to move it there along the highest of those modes, up to three (only the highest of a degenerate set), allowing for a small change in their shape. All keep that one lattice. Each method's own would change its values. There is no dispersion term, spin–orbit coupling, temperature or zero-point expansion of the lattice.", "lab_check": "For modes of heavier atoms, r²SCAN passed a check against 45 measured lines in semiconductors, with none in an oxide. It found no mode for one. Its harmonic values of the rest were 2.0% off on average and 9% at worst, and its changes between defects in one host were 8% off, with the right sign in 269 of the 270 that were over 3%. HSE06 was about 2% off, and PBEsol and RPBE 3 to 4% too low. Over both H and heavier atoms, 45 isotope shifts were 4.6% off. Most of the measured lines were read in abstracts, reviews and tables, and no mode in a gap of the host's bands was among them.", "known_error": "No larger cell was tried in this host. In silicon, a cell of this size with this k-mesh mostly gave wavenumbers up to 3% lower than one of 216 sites, and another structure for H beside Pt or Ag. Harder PAW files at 950 eV changed 115 defects' modes by 0.5% on average and 7% at most. Moving every atom changed three defects' by at most 0.2%. A mode near a band's edge can count as local in one cell and not in another, and one can be missed if it's weakly localised, above all in a gap, or if it lies mostly on a displaced neighbour. Under 1,000 cm⁻¹ HSE06's values, which come from its forces, are now and then rough. ", "definitions": "A local mode here lies outside the perfect crystal's phonon bands (over 1% above their top, or in a gap and 2.5% clear of them), and has at least 30% of its kinetic energy on the light atoms and their neighbours. The defect's other atoms may have modes of their own, which are given apart, and only where they were calculated and lie over 2% above the bands. The point group is that of the atoms within about 3 Å of the defect, to 0.05 Å. Modes that it makes degenerate are given as one, at their mean, since the cell's shape and its k-points can split them, and can lower the point group too. Wavenumbers are harmonic unless they're called anharmonic, and are for each element's commonest isotope. Whether a mode shows in infrared absorption or Raman scattering isn't calculated. A light atom's force constants and own wavenumbers are with every other atom held, along its three principal axes, and aren't lines of a spectrum. Its quartiles are those of the wavenumbers among which its kinetic energy along that axis is shared once all atoms move. Inside the host's bands these are rough, since they rest mostly on the perfect crystal's force constants, and are no sharp lines. A small v is a vacancy.", "notes": ["The perfect host's force constants were calculated with the PAW file Ge_d_GW in place of Ge_d.", "The calculated moves show that the defect has a further mode above the host's bands. It has no value here, as it lies mostly on other atoms, or wasn't calculated in full.", "In a cell of 64 sites with one k-point the highest compared wavenumber moved by +7%, so the methods aren't compared there, and HSE06 wasn't run.", "Its values may then still depend on the cell's size and the k-points."], "structure_in_r²SCAN": {"shape": "One Ge lies between the sites, with 1 B at 2.07 Å, 2 Si at 2.28 to 2.56 Å and 2 Ge at 2.91 Å. One B lies 0.48 Å from a 4-fold site of Ge, with 3 Si at 2.03 to 2.06 Å and 1 Ge at 2.07 Å. Those two atoms are 2.07 Å apart.", "point_group": "Cs", "atoms_Å": {"B#1": "0.000 0.000 0.000", "Si#2": "1.446 -0.965 -1.043", "Si#3": "-0.966 1.445 -1.044", "Si#4": "-1.125 -1.125 1.307", "Ge#5": "0.639 0.639 1.858", "Si#6": "2.252 2.250 1.980", "Ge#7": "2.997 -2.396 0.199", "Ge#8": "-2.395 2.996 0.199", "Ge#9": "-2.454 0.233 2.881", "Ge#10": "0.234 -2.454 2.881"}, "largest_force_left_eV/Å": 0.007}, "electrons_in_r²SCAN": {"net_spin_μB": 0, "least_gap_within_one_spin_at_the_k_point_eV": 0.69, "energies_of_other_net_spins_above_it_unrelaxed_eV": {"2 μB": 0.75}}, "top_of_the_host's_phonon_bands_in_r²SCAN": "416 cm⁻¹, from the force constants of a perfect cell of 216 sites.", "local_modes": [{"r²SCAN_wavenumber_cm⁻¹": 682, "degeneracy": 1, "lies": "64% above the host's phonon bands", "shares_of_its_kinetic_energy": {"B#1": 0.84, "Si#4": 0.07, "Si#3": 0.03, "Si#2": 0.03, "Ge#5": 0.02}, "moves_for_a_longest_of_1": {"B#1": "0.18 0.19 -0.97", "Si#2": "-0.08 0.04 0.09", "Si#3": "0.04 -0.08 0.09", "Si#4": "-0.11 -0.11 0.09", "Ge#5": "0.03 0.03 0.05"}, "changes_of_bonds_with_those_moves": {"B#1–Si#3": -0.66, "B#1–Si#2": -0.66, "B#1–Si#4": 1.0, "B#1–Ge#5": 0.81}, "direction_of_B#1's_move": "15° from a ⟨100⟩ direction", "isotopes_in_r²SCAN": [{"change": "¹⁰B in place of ¹¹B at B#1", "wavenumber_cm⁻¹": 710, "shift_cm⁻¹": 27.9}, {"change": "³⁰Si in place of ²⁸Si at Si#4", "wavenumber_cm⁻¹": 680, "shift_cm⁻¹": -1.6}], "by_method_cm⁻¹": {"r²SCAN": 682, "PBEsol": 645, "RPBE": 657}, "methods'_range_as_%_of_their_mean": 5.6}, {"r²SCAN_wavenumber_cm⁻¹": 662, "degeneracy": 1, "lies": "59% above the host's phonon bands", "shares_of_its_kinetic_energy": {"B#1": 0.8, "Si#2": 0.1, "Si#3": 0.1}, "moves_for_a_longest_of_1": {"B#1": "-0.71 0.71 0.00", "Si#2": "0.15 -0.13 -0.10", "Si#3": "0.13 -0.15 0.10", "Si#4": "0.04 -0.04 0.00"}, "changes_of_bonds_with_those_moves": {"B#1–Si#3": -1.06, "B#1–Si#2": 1.06}, "direction_of_B#1's_move": "0° from a ⟨110⟩ direction", "isotopes_in_r²SCAN": [{"change": "¹⁰B in place of ¹¹B at B#1", "wavenumber_cm⁻¹": 688, "shift_cm⁻¹": 25.8}], "by_method_cm⁻¹": {"r²SCAN": 662, "PBEsol": 649, "RPBE": 662}, "methods'_range_as_%_of_their_mean": 1.9}, {"r²SCAN_wavenumber_cm⁻¹": 517, "degeneracy": 1, "lies": "24% above the host's phonon bands", "shares_of_its_kinetic_energy": {"B#1": 0.81, "Si#4": 0.11, "Ge#5": 0.03}, "moves_for_a_longest_of_1": {"B#1": "-0.67 -0.67 -0.33", "Si#2": "0.05 0.05 0.02", "Si#3": "0.05 0.05 0.02", "Si#4": "0.16 0.16 -0.06", "Ge#5": "0.03 0.03 0.06", "Si#6": "0.00 0.00 0.06"}, "changes_of_bonds_with_those_moves": {"B#1–Si#4": -0.73, "B#1–Ge#5": 0.79}, "direction_of_B#1's_move": "16° from a ⟨111⟩ direction", "isotopes_in_r²SCAN": [{"change": "¹⁰B in place of ¹¹B at B#1", "wavenumber_cm⁻¹": 538, "shift_cm⁻¹": 20.7}, {"change": "³⁰Si in place of ²⁸Si at Si#4", "wavenumber_cm⁻¹": 516, "shift_cm⁻¹": -1.9}], "by_method_cm⁻¹": {"r²SCAN": 517, "PBEsol": 490, "RPBE": 492}, "methods'_range_as_%_of_their_mean": 5.6}, {"r²SCAN_wavenumber_cm⁻¹": 275, "degeneracy": 1, "lies": "in the gap between the host's phonon bands, from 244 to 345 cm⁻¹", "shares_of_its_kinetic_energy": {"Si#3": 0.21, "Si#2": 0.2, "B#1": 0.12, "Ge#7": 0.08, "Ge#8": 0.08, "Si#4": 0.04}, "moves_for_a_longest_of_1": {"B#1": "0.69 -0.72 0.01", "Si#2": "0.62 -0.44 -0.28", "Si#3": "0.44 -0.62 0.30", "Si#4": "0.25 -0.27 0.02", "Ge#5": "-0.04 0.05 0.00", "Si#6": "-0.04 0.03 -0.01", "Ge#7": "-0.22 0.20 -0.07", "Ge#8": "-0.21 0.22 0.07", "Ge#9": "-0.09 0.02 0.09", "Ge#10": "-0.02 0.10 -0.10"}, "isotopes_in_r²SCAN": [{"change": "¹⁰B in place of ¹¹B at B#1", "wavenumber_cm⁻¹": 277, "shift_cm⁻¹": 1.5}]}, {"r²SCAN_wavenumber_cm⁻¹": 270, "degeneracy": 1, "lies": "in the gap between the host's phonon bands, from 244 to 345 cm⁻¹", "shares_of_its_kinetic_energy": {"Si#4": 0.35, "B#1": 0.12, "Ge#10": 0.07, "Ge#9": 0.07, "Si#2": 0.06, "Si#3": 0.05}, "moves_for_a_longest_of_1": {"B#1": "0.56 0.53 -0.52", "Si#2": "0.31 0.01 -0.28", "Si#3": "0.03 0.28 -0.27", "Si#4": "0.42 0.42 -0.81", "Ge#5": "-0.04 -0.04 0.02", "Ge#7": "-0.03 0.02 -0.05", "Ge#9": "-0.17 0.09 0.20", "Ge#10": "0.10 -0.17 0.20"}, "changes_of_bonds_with_those_moves": {"B#1–Ge#5": 0.13}, "isotopes_in_r²SCAN": [{"change": "¹⁰B in place of ¹¹B at B#1", "wavenumber_cm⁻¹": 272, "shift_cm⁻¹": 1.5}, {"change": "³⁰Si in place of ²⁸Si at Si#4", "wavenumber_cm⁻¹": 267, "shift_cm⁻¹": -3.3}]}], "light_atoms_in_r²SCAN": [{"atom": "B#1", "neighbours_Å": {"Si#3": 2.027, "Si#2": 2.027, "Si#4": 2.059, "Ge#5": 2.066}, "principal_axes": [{"axis": "-0.14 -0.14 0.98", "force_constant_eV/Å²": 16.3, "own_wavenumber_cm⁻¹": 634, "quartiles_cm⁻¹": [680, 680, 680]}, {"axis": "0.71 -0.71 0.00", "force_constant_eV/Å²": 14.6, "own_wavenumber_cm⁻¹": 601, "quartiles_cm⁻¹": [660, 660, 660]}, {"axis": "0.69 0.69 0.20", "force_constant_eV/Å²": 9.37, "own_wavenumber_cm⁻¹": 481, "quartiles_cm⁻¹": [520, 520, 520]}]}], "bonds_by_method_Å": {"mean from B#1 to Si#3, Si#2 and Si#4": {"r²SCAN": 2.038, "PBEsol": 2.057, "RPBE": 2.053}}, "host_crystal": {"primitive_cell_Å": ["2.7734 -2.7734 0.0000", "-2.7734 0.0000 -2.7734", "2.7734 2.7734 0.0000"], "supercell_matrices": {"64 sites": [[2, 4, 2], [2, 0, 2], [2, 0, -2]]}}, "run_times": ["r²SCAN relaxation, force constants and local modes, in VASP, in the small cell, on a 2×2×2 k-mesh (65 atoms): 6,472 s on 32 vCPUs (AMD EPYC).", "r²SCAN relaxation and displacements, in VASP, in the small cell (65 atoms): 841 s on 16 vCPUs (AMD EPYC).", "PBEsol relaxation and displacements, in VASP, in the small cell, on a 2×2×2 k-mesh (65 atoms): 916 s on 32 vCPUs (AMD EPYC).", "RPBE relaxation and displacements, in VASP, in the small cell, on a 2×2×2 k-mesh (65 atoms): 1,622 s on 32 vCPUs (AMD EPYC).", "r²SCAN single point at another spin, in VASP, in the small cell, on a 2×2×2 k-mesh (65 atoms): 383 s on 32 vCPUs (Intel Xeon)."]}